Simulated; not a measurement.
{"property": "how strain changes a point defect's energies", "host": "zinc-blende ZnTe", "formula": "ZnTe", "defect": "P on a site of Te paired with a vacancy of Te", "symbol": "P_Te–v_Te", "method": "Plane-wave PAW DFT, in a supercell of 256 sites with one k-point away from Γ, Gaussian smearing of 0.01 eV and no symmetry, at 0 K and without vibrations, dispersion or spin–orbit coupling. Each charge starts from its own lowest site, structure and spin, which a search of many sites, rebonded shapes and random moves had found in r²SCAN and HSE06, without strain and with an older build. Other low shapes or spins were tried again here, and any that came lower was taken. HSE06 relaxed the atoms to 0.005 eV/Å without strain, and to 0.01 at each strain of the series. DD-r²SCAN and r²SCAN each moved the atoms again, without strain. Each method has its own lattice and elastic constants, and its cutoff's middle is 390 eV in HSE06, 450 eV in DD-r²SCAN and 450 eV in r²SCAN. DD-r²SCAN is a dielectric-dependent global hybrid on r²SCAN, whose 12.7% of exact exchange is the inverse of r²SCAN's optical permittivity. G₀W₀ gives only the slope of the host's gap, on r²SCAN's orbitals and lattice and among 6×6×6 k-points. Each relaxed cell was searched for lower electronic states. A strained one starts from the unstrained structure and magnetic order, so another form may come lower under strain. Dipoles come from the stress less the perfect supercell's, averaged over the defect's own symmetry. Charged formation energies have Kumagai and Oba's correction, with r²SCAN's static permittivity and its slope in the strain. Their dipoles take the band edge's own slope, in place of the program's estimated offset.", "known_error": "Against measurements, and as a share of their mean size, HSE06 missed the volumes of 12 dopants in Si, Ge, GaAs and diamond by 20% on average, the pressure shifts of 16 levels in Si, Ge, GaAs and InP by 19%, and the traceless dipoles of 6 defects in Si and diamond by 26%, with every clear sign right. Most of those levels' shifts are largely the band's own. No other host was checked, and so no oxide or nitride.", "definitions": "Strain and stress are positive in tension. The conventional cell's a lies along x and its b in the plane of x and y, and tensors are listed as xx, yy, zz, yz, xz and xy. The elastic dipole is minus the formation energy's slope in the strain, with the atoms' chemical potentials fixed. The relaxation volume is that energy's slope in the pressure, where 1 Å³ is 6.24 meV/GPa. It's the crystal's change of volume at a fixed number of sites. An atom's listed neighbours are only its nearest, and may leave out bonds that are over about a tenth longer. So these volumes and the series leave out the new site that a vacancy's atom may take elsewhere, which its formation volume and enthalpy would include. A charged defect's values depend on where its electrons go, and have the Fermi level tied to the valence band's top unless they name the conduction band. Where a strain splits either edge, dipoles and slopes take its mean, while the series takes the highest valence state and the lowest conduction one. Under biaxial strain the crystal is a film on the named plane with a free face, and under uniaxial stress a bar along the named direction with free sides, both by linear elasticity. Slopes are for the printed orientation under each equivalent plane or direction. The series takes at each sign the one that lowers the energy most, as if the defect could turn.", "notes": ["By the search it can also take the charge -1, at which it wasn't strained."], "host_crystal": {"space_group": "F-43m", "a_b_c_Å": {"HSE06": [6.146, 6.146, 6.146], "DD-r²SCAN": [6.111, 6.111, 6.111], "r²SCAN": [6.114, 6.114, 6.114]}, "volume_per_atom_Å3": {"HSE06": 29.02, "DD-r²SCAN": 28.53, "r²SCAN": 28.57}, "bulk_modulus_GPa": {"HSE06": 48, "DD-r²SCAN": 51, "r²SCAN": 50}, "elastic_constants_in_HSE06_GPa": {"C11": 69, "C12": 37, "C44": 32}, "band_gap_eV": {"HSE06": 2.16, "DD-r²SCAN": 2.5, "r²SCAN": 1.8}, "gap_under_pressure_meV_per_GPa": {"HSE06": 109.3, "DD-r²SCAN": 105.4, "r²SCAN": 101.0, "G₀W₀": 112.7}, "dipole_to_add_per_unit_charge_for_the_conduction_band_in_HSE06_eV": [5.2, 5.2, 5.2, 0.0, 0.0, 0.0]}, "states": [{"charge": 1, "net_spin_μB": 0, "structure_in_HSE06": {"point_group_within_0.04_Å": "m", "in_words": "One P has 4 Zn at 2.29 to 2.36 Å, and lies on a site of Te, which in the perfect crystal has 4 neighbours at a mean 2.66 Å. A site of Te, which in the perfect crystal has 4 neighbours at a mean 2.66 Å, is empty, with 4 Zn at 3.31 to 3.36 Å from its middle. The host's other largest moves are Zn by 0.74 Å, Zn by 0.65 Å, Zn by 0.65 Å and Zn by 0.65 Å.", "nearest_atoms_Å": ["P -1.56 -1.56 -0.01", "Zn -0.49 -0.49 1.69", "Zn -2.94 -0.17 -1.30", "Zn -0.17 -2.94 -1.30", "Zn -2.92 -2.92 1.36", "Zn 3.45 -0.36 -1.91", "Zn -0.36 3.46 -1.91", "Zn 3.48 3.48 1.93"]}, "Bader_charges_and_volumes_in_HSE06": "P -0.92 e and 30.3 Å³; the perfect host's Te -0.64 e and 41.0 Å³; the perfect host's Zn +0.64 e and 17.0 Å³", "elastic_dipole_eV": {"HSE06": [2.1, 2.1, 1.5, 0.0, 0.0, 0.6], "DD-r²SCAN": [2.0, 2.0, 1.3, 0.0, 0.0, 0.6], "r²SCAN": [1.8, 1.8, 1.2, 0.0, 0.0, 0.6]}, "relaxation_volume_Å3": {"HSE06": 6.4, "DD-r²SCAN": 5.5, "r²SCAN": 5.1}, "relaxation_volume_with_the_Fermi_level_at_the_conduction_band_Å3": {"HSE06": 23.9, "DD-r²SCAN": 22.4, "r²SCAN": 21.3}, "slopes_of_the_formation_energy": {"meV_per_%_of_biaxial_strain": {"(0 0 1)": {"HSE06": -26, "DD-r²SCAN": -25, "r²SCAN": -24}, "(0 1 0), (1 0 0)": {"HSE06": -13, "DD-r²SCAN": -11, "r²SCAN": -10}}, "meV_per_%_of_strain_under_uniaxial_stress": {"[1 1 0]": {"HSE06": -19, "DD-r²SCAN": -19, "r²SCAN": -18}, "[1 -1 0], [1 0 -1], [0 1 1], [0 1 -1], [1 0 1]": {"HSE06": -7, "DD-r²SCAN": -6, "r²SCAN": -5}}}}], "agreement_of_the_methods": "Each of the defect's volumes and slopes has 3 methods. Of the 5 that aren't close to zero, they agree on every sign, and their range is a median 11% of the largest size.", "series_in_HSE06": {"hydrostatic_pressure": {"volume_change_%": [-1.5, 0.0, 1.5], "pressure_GPa": [0.74, 0.0, -0.69], "band_gap_eV": [2.234, 2.156, 2.078], "charge_+1": {"change_in_formation_energy_meV": [26, 0, -32], "the_same_at_the_conduction_band_meV": [104, 0, -109], "mean_distance_from_P_to_its_4_nearest_Zn_Å": [2.322, 2.331, 2.341], "mean_distance_from_an_empty_site_of_Te_to_its_neighbours_Å": [3.29, 3.325, 3.358]}}, "biaxial_strain_on_(0 0 1)_unless_another_is_named": {"strain_%": [-2.0, -1.0, 0.0, 1.0, 2.0], "stress_GPa": [-1.41, -0.68, 0.0, 0.64, 1.24], "volume_change_per_unit_strain": 0.93, "band_gap_eV": [2.187, 2.174, 2.156, 2.055, 1.957], "rise_of_the_valence_top_beyond_its_mean_slope_meV": [60, 29, 0, 51, 98], "what_spin–orbit_coupling_would_add_to_that_rise_meV": [3, 2, 0, -24, -44], "charge_+1": {"plane": ["(0 1 0)", "(0 1 0)", null, "(0 0 1)", "(0 0 1)"], "change_in_formation_energy_meV": [59, 35, 0, 19, 22], "the_same_at_the_conduction_band_meV": [90, 54, 0, -82, -177], "mean_distance_from_P_to_its_4_nearest_Zn_Å": [2.318, 2.325, 2.331, 2.336, 2.341], "mean_distance_from_an_empty_site_of_Te_to_its_neighbours_Å": [3.286, 3.305, 3.325, 3.348, 3.371]}}, "uniaxial_stress_along_[1 1 0]_unless_another_is_named": {"strain_%": [-1.0, 0.0, 1.0], "stress_GPa": [-0.66, 0.0, 0.64], "volume_change_per_unit_strain": 0.46, "band_gap_eV": [2.129, 2.156, 2.106], "rise_of_the_valence_top_beyond_its_mean_slope_meV": [48, 0, 25], "what_spin–orbit_coupling_would_add_to_that_rise_meV": [-22, 0, -2], "charge_+1": {"direction": ["[1 -1 0]", null, "[1 1 0]"], "change_in_formation_energy_meV": [52, 0, 3], "the_same_at_the_conduction_band_meV": [25, 0, -47], "mean_distance_from_P_to_its_4_nearest_Zn_Å": [2.328, 2.331, 2.333], "mean_distance_from_an_empty_site_of_Te_to_its_neighbours_Å": [3.315, 3.325, 3.337]}}}, "run_times": ["r²SCAN relaxation and search for lower states of the perfect supercell, in the DFT code (256 atoms): 494 s on 32 vCPUs (AMD EPYC).", "r²SCAN relaxation, in the DFT code, 2 runs (255 atoms): 345 to 447 s each on 32 vCPUs (AMD EPYC 9755, Intel Xeon Platinum 8259CL).", "HSE06 relaxation and search for lower states of the perfect supercell, in the DFT code (256 atoms): 110 s on one H100.", "HSE06 relaxation and search for lower states, in the DFT code (255 atoms): 119 s on one H100.", "HSE06 relaxations and searches for lower states under strain of the perfect supercell, in the DFT code, 5 runs (256 atoms): 214 to 430 s each on one H100.", "HSE06 relaxations and searches for lower states under strain, in the DFT code (255 atoms): 866 s on one H100.", "DD-r²SCAN relaxation and search for lower states of the perfect supercell, in the DFT code (256 atoms): 155 s on one H100.", "DD-r²SCAN relaxation and search for lower states, in the DFT code (255 atoms): 168 s on one H100.", "r²SCAN relaxation and search for lower states, in the DFT code (255 atoms): 621 s on 32 vCPUs (AMD EPYC 9755)."]}